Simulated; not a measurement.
{"series": "Zn clusters on bare RuO₂(110)", "what_changes": "the number of atoms", "about": "These values are gathered from the members' own records, and the series may have further members that aren't given here. A pair of members is compared in the methods that have both. The methods disagree on it if two put it in opposite orders, each by more than any stated margin, and it's otherwise too close to tell if one is within that margin. Signs are counted likewise. A percentage is null where the mean size is within the margin. Agreement between methods doesn't show that they're right.", "quantities": [{"quantity": "heaped less flat, for the whole cluster (positive if flat is lower), in eV", "methods_and_checks": ["Slab DFT in our DFT code, on the lowest flat and heaped clusters that a search with learned potentials and DFT found. Each semilocal method relaxed those, and any hybrid's or VASP's values are single points. A positive binding is a gain. One that breaks or much stretches a bond of the slab counts as reacted, and is used only where no other was found, or where most clusters react. A cluster is heaped if an atom sits on top of others, or stands over 1.2 Å above one and clearly further from the slab, so an upright one counts. Any other is called flat, and can be tilted, puckered or even three-dimensional. Either may be a saddle. This method missed our own marks against measurements. In r²SCAN+rVV10, dimers' binding on metals had a median error of 47% (0.09 eV; always guessing the measured median gives 34%), too strong in 6 of 14, with the right sign in 10 of 11 changes over 0.1 eV. Lone atoms' binding, nearly all on metals, had a median error of 26% (0.53 eV; always guessing the measured median gives 15%), too strong in 21 of 26, with the right sign in 48 of 62 changes over 0.1 eV. Whether the flat cluster of six is the lower gave the observed wetting in 50 of 59 pairs, and wrongly said 'wets' in 9 and 'does not wet' in 0, while guessing that metals alone are wetted gets 50. No nitride, silica or passivated face was among these. The search can miss a form's lowest cluster, and the slab, its mesh or a sheet's cell can be too small. A search of twice the effort from another seed, on 25 random pairs whose surface mostly stays intact, ended over 0.1 eV lower for 8 of 129 structures and as much higher for 1 (by at most 1.2 eV, or 11% of that one's binding against free atoms). It found 6 forms that the first hadn't, and missed 3. With a denser mesh (and a metal one layer thicker) or a wider sheet, the binding per atom of 12 clusters of four against free atoms moved by at most 0.09 eV (2%). Heaped less flat moved by at most 0.11 eV (10% of its mean size), but for one case whose new search missed the lowest heap, by 2.0 eV."], "members": [{"member": "2 atoms", "note": "Its own record lists doubts.", "PBEsol": 1.99, "r²SCAN+rVV10": 1.8, "RPBE": 1.31}, {"member": "4 atoms", "note": "Its own record lists doubts.", "PBEsol": 1.2, "r²SCAN+rVV10": 1.6, "RPBE": 0.61}, {"member": "5 atoms", "note": "Its own record lists doubts.", "PBEsol": 0.18, "r²SCAN+rVV10": 0.45, "RPBE": 0.15}, {"member": "6 atoms", "note": "Its own record lists doubts.", "PBEsol": 0.44, "RPBE": 0.1}], "agreement": {"margin": 0.05, "all methods": {"on_each_member's_sign": {"agree": 4, "disagree": 0}, "on_each_pair's_order": {"agree": 5, "disagree": 0, "too_close_to_tell": 1}}, "RPBE against PBEsol": {"on_each_member's_sign": {"agree": 4, "disagree": 0}, "on_each_pair's_order": {"agree": 5, "disagree": 0, "too_close_to_tell": 1}, "mean_difference": -0.41, "mean_absolute_difference_as_percent_of_the_mean_size": 43.0, "mean_absolute_difference_in_changes_between_members_as_percent_of_their_mean_size": 35.5}, "r²SCAN+rVV10 against PBEsol": {"on_each_member's_sign": {"agree": 3, "disagree": 0}, "on_each_pair's_order": {"agree": 3, "disagree": 0}, "mean_difference": 0.16, "mean_absolute_difference_as_percent_of_the_mean_size": 25.5, "mean_absolute_difference_in_changes_between_members_as_percent_of_their_mean_size": 32.6}}}, {"quantity": "binding of the last atom, against a lone adatom, in eV", "methods_and_checks": ["Slab DFT in our DFT code, on the lowest flat and heaped clusters that a search with learned potentials and DFT found. Each semilocal method relaxed those, and any hybrid's or VASP's values are single points. A positive binding is a gain. One that breaks or much stretches a bond of the slab counts as reacted, and is used only where no other was found, or where most clusters react. A cluster is heaped if an atom sits on top of others, or stands over 1.2 Å above one and clearly further from the slab, so an upright one counts. Any other is called flat, and can be tilted, puckered or even three-dimensional. Either may be a saddle. This method missed our own marks against measurements. In r²SCAN+rVV10, dimers' binding on metals had a median error of 47% (0.09 eV; always guessing the measured median gives 34%), too strong in 6 of 14, with the right sign in 10 of 11 changes over 0.1 eV. Lone atoms' binding, nearly all on metals, had a median error of 26% (0.53 eV; always guessing the measured median gives 15%), too strong in 21 of 26, with the right sign in 48 of 62 changes over 0.1 eV. Whether the flat cluster of six is the lower gave the observed wetting in 50 of 59 pairs, and wrongly said 'wets' in 9 and 'does not wet' in 0, while guessing that metals alone are wetted gets 50. No nitride, silica or passivated face was among these. The search can miss a form's lowest cluster, and the slab, its mesh or a sheet's cell can be too small. A search of twice the effort from another seed, on 25 random pairs whose surface mostly stays intact, ended over 0.1 eV lower for 8 of 129 structures and as much higher for 1 (by at most 1.2 eV, or 11% of that one's binding against free atoms). It found 6 forms that the first hadn't, and missed 3. With a denser mesh (and a metal one layer thicker) or a wider sheet, the binding per atom of 12 clusters of four against free atoms moved by at most 0.09 eV (2%). Heaped less flat moved by at most 0.11 eV (10% of its mean size), but for one case whose new search missed the lowest heap, by 2.0 eV."], "members": [{"member": "2 atoms", "note": "Its own record lists doubts.", "PBEsol": 1.17, "r²SCAN+rVV10": 1.25, "RPBE": 1.03}, {"member": "3 atoms", "note": "Its heaped form is an upright chain, and not a compact mound. Its own record lists doubts.", "PBEsol": 0.2, "r²SCAN+rVV10": 0.32, "RPBE": 0.04}, {"member": "4 atoms", "note": "Its own record lists doubts.", "PBEsol": 0.53, "r²SCAN+rVV10": 0.91, "RPBE": 0.27}, {"member": "5 atoms", "note": "Its own record lists doubts.", "PBEsol": 0.37, "r²SCAN+rVV10": 0.47, "RPBE": 0.28}, {"member": "6 atoms", "note": "Its own record lists doubts.", "PBEsol": 0.33, "r²SCAN+rVV10": 0.66, "RPBE": 0.01}], "agreement": {"margin": 0.05, "all methods": {"on_each_member's_sign": {"agree": 3, "disagree": 0, "too_close_to_tell": 2}, "on_each_pair's_order": {"agree": 7, "disagree": 1, "too_close_to_tell": 2}}, "r²SCAN+rVV10 against PBEsol": {"on_each_member's_sign": {"agree": 5, "disagree": 0}, "on_each_pair's_order": {"agree": 9, "disagree": 0, "too_close_to_tell": 1}, "mean_difference": 0.202, "mean_absolute_difference_as_percent_of_the_mean_size": 38.8, "mean_absolute_difference_in_changes_between_members_as_percent_of_their_mean_size": 38.8}, "RPBE against PBEsol": {"on_each_member's_sign": {"agree": 3, "disagree": 0, "too_close_to_tell": 2}, "on_each_pair's_order": {"agree": 7, "disagree": 0, "too_close_to_tell": 3}, "mean_difference": -0.194, "mean_absolute_difference_as_percent_of_the_mean_size": 37.3, "mean_absolute_difference_in_changes_between_members_as_percent_of_their_mean_size": 27.1}}}, {"quantity": "energy per atom over the bulk metal, in eV", "methods_and_checks": ["Slab DFT in our DFT code, on the lowest flat and heaped clusters that a search with learned potentials and DFT found. Each semilocal method relaxed those, and any hybrid's or VASP's values are single points. A positive binding is a gain. One that breaks or much stretches a bond of the slab counts as reacted, and is used only where no other was found, or where most clusters react. A cluster is heaped if an atom sits on top of others, or stands over 1.2 Å above one and clearly further from the slab, so an upright one counts. Any other is called flat, and can be tilted, puckered or even three-dimensional. Either may be a saddle. This method missed our own marks against measurements. In r²SCAN+rVV10, dimers' binding on metals had a median error of 47% (0.09 eV; always guessing the measured median gives 34%), too strong in 6 of 14, with the right sign in 10 of 11 changes over 0.1 eV. Lone atoms' binding, nearly all on metals, had a median error of 26% (0.53 eV; always guessing the measured median gives 15%), too strong in 21 of 26, with the right sign in 48 of 62 changes over 0.1 eV. Whether the flat cluster of six is the lower gave the observed wetting in 50 of 59 pairs, and wrongly said 'wets' in 9 and 'does not wet' in 0, while guessing that metals alone are wetted gets 50. No nitride, silica or passivated face was among these. The search can miss a form's lowest cluster, and the slab, its mesh or a sheet's cell can be too small. A search of twice the effort from another seed, on 25 random pairs whose surface mostly stays intact, ended over 0.1 eV lower for 8 of 129 structures and as much higher for 1 (by at most 1.2 eV, or 11% of that one's binding against free atoms). It found 6 forms that the first hadn't, and missed 3. With a denser mesh (and a metal one layer thicker) or a wider sheet, the binding per atom of 12 clusters of four against free atoms moved by at most 0.09 eV (2%). Heaped less flat moved by at most 0.11 eV (10% of its mean size), but for one case whose new search missed the lowest heap, by 2.0 eV."], "members": [{"member": "2 atoms", "note": "Its own record lists doubts.", "PBEsol": -0.2, "r²SCAN+rVV10": -0.21, "RPBE": -0.28}, {"member": "3 atoms", "note": "Its heaped form is an upright chain, and not a compact mound. Its own record lists doubts.", "PBEsol": -0.08, "r²SCAN+rVV10": -0.11, "RPBE": -0.12}, {"member": "4 atoms", "note": "Its own record lists doubts.", "PBEsol": -0.09, "r²SCAN+rVV10": -0.21, "RPBE": -0.1}, {"member": "5 atoms", "note": "Its own record lists doubts.", "PBEsol": -0.07, "r²SCAN+rVV10": -0.18, "RPBE": -0.09}, {"member": "6 atoms", "note": "Its own record lists doubts.", "PBEsol": -0.05, "r²SCAN+rVV10": -0.19, "RPBE": -0.03}], "agreement": {"margin": 0.04, "all methods": {"on_each_member's_sign": {"agree": 4, "disagree": 0, "too_close_to_tell": 1}, "on_each_pair's_order": {"agree": 1, "disagree": 1, "too_close_to_tell": 8}}, "r²SCAN+rVV10 against PBEsol": {"on_each_member's_sign": {"agree": 5, "disagree": 0}, "on_each_pair's_order": {"agree": 1, "disagree": 0, "too_close_to_tell": 9}, "mean_difference": -0.082, "mean_absolute_difference_as_percent_of_the_mean_size": 83.7, "mean_absolute_difference_in_changes_between_members_as_percent_of_their_mean_size": 109.4}, "RPBE against PBEsol": {"on_each_member's_sign": {"agree": 4, "disagree": 0, "too_close_to_tell": 1}, "on_each_pair's_order": {"agree": 4, "disagree": 0, "too_close_to_tell": 6}, "mean_difference": -0.026, "mean_absolute_difference_as_percent_of_the_mean_size": 34.7, "mean_absolute_difference_in_changes_between_members_as_percent_of_their_mean_size": 71.9}}}]}